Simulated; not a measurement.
{"material": "Pca2₁ HfO₂(110) on R-3 ZnTiO₃(10-14)", "family": "junctions of semiconductors and insulators", "design": {"substrate": "ZnTiO3", "film": "HfO2 Pca2_1", "fit": 1}, "method": "One abrupt interface between two stoichiometric slabs in vacuum, at 0 K, with the film strained to the substrate. Indices are on the axes of each space group's standard setting. Each crystal was relaxed beforehand in r²SCAN+rVV10 in VASP. The learned potential PET-MAD ranked its faces and endings, and with D3 chose the arrangement, and but for magnetic metals and some other magnets set the film's thinning and inner displacements and each slab's far face, which DFT holds as they are. r²SCAN+rVV10 in our DFT code (PAW, 480 eV, dipole correction) relaxed up to 6 Å on each side of the interface, and the same atoms of each slab alone, for up to three pairs of endings. The values are those of the pair with the highest work of separation less the cost of its two cuts, which is the potential's less what the bare slabs gain in DFT. Band edges are those of the unstrained bulk crystals in HSE06, plus any spin–orbit shift from r²SCAN in VASP, lined up by the atoms' potentials in each slab's middle, and followed to the interface along any field there.", "check_against_measurements": {"summary": "The valence offsets were compared with published measurements on 103 pairs, whatever face was measured, and the conduction offsets on 40, many of them derived from measured gaps. They were 0.91 and 0.93 eV off (root mean square). Half of the valence offsets were within 0.38 eV, but 19 missed by over 1 eV, and the worst by 3.9 eV. Sorted afterwards, those with a face that is said to be made neutral by a partly filled plane, or with a warning of a field, did no better than predicting no change, and those with a gap of over 6 eV were about 1.2 eV off. The work and the dipole are unchecked. About a fifth of the library was added after this comparison: most of its magnets, ordered alloys and semimetals, every crystal of over 24 atoms, and those with Pr, Nd or a noble gas.", "properties": {"valence offset": {"bar": "missed, with a mean error in a change of 0.92 eV, against a bar of 0.35 and 1.76 for predicting no change", "least_change_taken_as_resolved": "0.95 eV"}, "conduction offset": {"bar": "missed, with a mean error in a change of 0.70 eV, against a bar of 0.35 and 1.42 for predicting no change", "least_change_taken_as_resolved": "0.95 eV"}}}, "known_limit": "Our DFT code often warns that a k-mesh, which is shifted off Γ, lacks the crystal's symmetry. For 107 bulk crystals with that warning, the HSE06 gaps were within 0.1 eV of VASP's. Its effect on the slabs is untested.", "warnings": ["Nothing tests how far the two crystals would react in time, or whether this interface could be grown. Other faces, endings or oxygen contents can give very different values."], "caution": "Some of these results are doubtful; see the notes after them.", "substrate": {"formula": "ZnTiO3", "space_group": "R-3", "lattice_lengths_A": [5.069, 5.069, 13.822], "face": "(10-14)", "cells_in_the_ending": 1, "outer_planes_before_relaxing": "O, O₂ at 0.7 Å, ZnTi at 1.1 Å, ZnTi at 1.5 Å (the cut goes through a plane of O₂, and leaves it partly filled, with O)", "on_the_relaxed_bare_face": "each element's outermost atom lies at a depth of 0.0 Å for O, 1.0 Å for Ti and 1.1 Å for Zn", "hse06_gap_eV": 4.76, "r2scan_rvv10_gap_without_spin_orbit_coupling_eV": 3.45, "spin_orbit_coupling_included": true, "bare_ionisation_energy_eV": 8.35, "bare_electron_affinity_eV": 3.59}, "film": {"formula": "HfO2", "space_group": "Pca2_1", "lattice_lengths_A": [5.223, 5.015, 5.037], "face": "(110)", "cells_in_the_ending": 1, "outer_planes_before_relaxing": "HfO₃, Hf at 0.4 Å, O at 0.9 Å, O at 1.3 Å", "on_the_relaxed_bare_face": "each element's outermost atom lies at a depth of 0.0 Å for O and 0.5 Å for Hf", "note": "The lattice lengths are the unstrained crystal's, and the bare levels the strained film's.", "hse06_gap_eV": 6.04, "r2scan_rvv10_gap_without_spin_orbit_coupling_eV": 4.95, "spin_orbit_coupling_included": true, "bare_ionisation_energy_eV": 7.13, "bare_electron_affinity_eV": 1.09}, "fit": "1 cell of HfO₂(110) on 1 of ZnTiO₃(10-14), with [001] along [1-210], in 37.8 Å² and 130 atoms; the film is strained by +2.9% and +0.6% in the plane and −1.0% along its normal", "values": {"valence_offset_eV": 0.34, "conduction_offset_eV": 1.62, "work_of_separation_J_per_m2": 2.01, "shortest_distance_across_A": 1.85, "interface_dipole_eV": -0.88, "alignment": "staggered (type II), with the lower conduction edge in ZnTiO₃ and the higher valence edge in HfO₂"}, "standard_errors": {}, "definitions": {"valence_offset_eV": "The film's valence edge less the substrate's.", "conduction_offset_eV": "The film's conduction edge less the substrate's.", "work_of_separation_J_per_m2": "The energy to part the interface into two relaxed slabs, with the film still strained.", "shortest_distance_across_A": "The shortest distance between an atom of the substrate and one of the film.", "interface_dipole_eV": "How far joining raises the film's levels against the substrate's, from where a common vacuum level puts them."}, "search": ["the learned potential PET-MAD, with D3's dispersion, relaxed 64 placings of 2 pairs of endings, and has a work of separation of 2.07 J/m² for this one", "ZnTiO₃ ends, before relaxing and in one cell of its face, in O, O₂ at 0.7 Å, ZnTi at 1.1 Å, ZnTi at 1.5 Å (the cut goes through a plane of O₂, and leaves it partly filled, with O)", "HfO₂ ends, before relaxing and in one cell of its face, in HfO₃, Hf at 0.4 Å, O at 0.9 Å, O at 1.3 Å"], "other_endings": ["in the same DFT with HfO₂ ending in O, Hf₂O at 0.6 Å, O₂ at 0.9 Å, HfO₃ at 2.4 Å, which ranks 0.18 J/m² behind: valence offset +0.72 eV, conduction offset +2.00 eV, dipole −0.33 eV and work of separation 2.03 J/m², with a bare ionisation energy of 7.30 eV for HfO₂ and O–Ti nearest across (its joined cell's furthest atom, of Hf, moved 0.54 Å)"], "bonding": "shortest distance across 1.85 Å (O–Ti, the film's atom first); contacts within 1.17 times their covalent radii and 0.7 Å of both atoms' shortest: O–Ti 2.6 per nm² at 1.85 Å, Hf–O 5.3 per nm² at 2.00–2.14 Å", "structure": {"cell_A": [[5.069, 0.0, 0.0], [0.0, 7.449, 0.0], [0.0, 0.0, 50.4]], "symbols": "O O O Ti Zn Zn Ti O O O O O O Ti Zn Zn Ti O O O O O O Ti Zn Zn Ti O O O O O O Ti Zn Zn Ti O O O O O O Ti Zn Zn Ti O O O O O O Ti Zn Zn Ti O O O O O O Ti Zn Zn Ti O O O O O O Hf Hf O O Hf Hf O O O O O O Hf Hf O O Hf Hf O O O O O O Hf Hf O O Hf Hf O O O O O O Hf Hf O O Hf Hf O O O O O O Hf Hf O O Hf Hf O O O", "substrate_atoms": 70, "positions_from_the_learned_potential_A": [[3.49, 0.07, 6.94], [4.36, 4.83, 7.63], [0.75, 1.16, 7.63], [4.82, 6.61, 7.9], [4.94, 2.86, 8.1], [2.59, 4.57, 8.48], [2.38, 0.66, 8.24], [1.58, 6.26, 8.44], [3.1, 2.45, 8.63], [3.99, 7.14, 9.43], [0.97, 3.59, 9.6], [1.78, 0.89, 10.3], [3.35, 4.52, 10.41], [2.49, 2.58, 10.6], [2.51, 6.35, 10.72], [5.03, 0.45, 10.99], [5.05, 4.13, 11.1], [4.19, 2.24, 11.32], [0.7, 5.84, 11.4], [1.53, 3.18, 12.11], [3.52, 7.0, 12.31], [4.37, 4.36, 13.03], [0.85, 0.5, 13.06], [0.0, 6.08, 13.34], [0.0, 2.29, 13.41], [2.53, 3.91, 13.73], [2.53, 0.12, 13.8], [1.68, 5.7, 14.08], [3.23, 1.84, 14.11], [4.09, 6.65, 14.83], [0.98, 3.0, 15.03], [1.83, 0.36, 15.74], [3.39, 3.95, 15.78], [2.53, 2.08, 16.05], [2.53, 5.74, 16.13], [-0.0, 7.36, 16.44], [0.0, 3.57, 16.52], [4.22, 1.7, 16.8], [0.7, 5.29, 16.83], [1.55, 2.65, 17.55], [3.52, 6.45, 17.74], [4.37, 3.81, 18.46], [0.85, 7.4, 18.49], [-0.0, 5.53, 18.77], [0.0, 1.74, 18.84], [2.53, 3.36, 19.16], [2.53, 7.02, 19.23], [1.68, 5.15, 19.51], [3.23, 1.29, 19.55], [4.06, 6.1, 20.24], [1.01, 2.42, 20.47], [1.83, 7.27, 21.21], [3.4, 3.42, 21.24], [2.53, 1.52, 21.5], [2.63, 5.26, 21.69], [5.06, 6.81, 21.79], [0.0, 3.05, 21.92], [4.25, 1.16, 22.2], [0.76, 4.75, 22.16], [1.61, 2.06, 23.03], [3.71, 6.03, 23.2], [4.5, 3.25, 23.86], [1.05, 6.92, 24.17], [0.16, 5.01, 24.06], [5.03, 1.09, 24.09], [2.68, 2.81, 24.59], [2.6, 6.37, 25.02], [1.87, 4.57, 24.68], [3.45, 0.94, 25.28], [4.29, 5.43, 25.56], [2.57, 5.54, 43.46], [4.78, 2.63, 43.45], [0.15, 5.44, 43.24], [1.4, 7.15, 43.0], [1.27, 3.74, 42.99], [2.18, 1.65, 42.93], [4.64, 0.14, 42.17], [3.88, 5.54, 41.73], [3.91, 2.0, 41.74], [2.65, 3.83, 41.41], [2.15, 6.77, 41.26], [0.12, 3.75, 41.27], [2.63, 1.67, 39.94], [4.64, 6.14, 39.9], [0.11, 1.54, 39.75], [1.39, 3.4, 39.6], [1.33, 7.3, 39.46], [2.09, 5.25, 39.05], [4.61, 3.72, 38.56], [3.89, 1.72, 38.09], [3.9, 5.56, 37.98], [2.64, 7.45, 37.85], [2.1, 2.83, 37.73], [0.09, 7.3, 37.7], [2.63, 5.25, 36.32], [4.63, 2.27, 36.29], [0.11, 5.1, 36.18], [1.37, 6.99, 36.05], [1.35, 3.38, 35.93], [2.08, 1.37, 35.46], [4.61, 7.3, 34.98], [3.89, 5.29, 34.51], [3.9, 1.68, 34.4], [2.64, 3.57, 34.27], [2.1, 6.41, 34.15], [0.09, 3.42, 34.12], [2.63, 1.37, 32.74], [4.63, 5.84, 32.71], [0.11, 1.23, 32.6], [1.37, 3.11, 32.47], [1.35, 6.96, 32.35], [2.09, 4.95, 31.9], [4.62, 3.42, 31.42], [3.87, 1.41, 30.95], [3.9, 5.25, 30.83], [2.65, 7.14, 30.7], [2.13, 2.56, 30.55], [0.12, 6.95, 30.52], [2.64, 5.0, 29.11], [4.71, 1.88, 29.19], [0.14, 4.77, 29.06], [1.35, 6.69, 28.83], [1.34, 3.06, 28.7], [2.12, 1.04, 28.29], [4.72, 6.99, 27.72], [3.92, 4.84, 27.44], [3.89, 1.41, 27.32], [2.69, 3.22, 27.17], [2.24, 6.18, 26.83], [0.06, 3.05, 27.0]], "relaxed_positions_A": [[3.49, 0.07, 6.94], [4.36, 4.83, 7.63], [0.75, 1.16, 7.63], [4.82, 6.61, 7.9], [4.94, 2.86, 8.1], [2.59, 4.57, 8.48], [2.38, 0.66, 8.24], [1.58, 6.26, 8.44], [3.1, 2.45, 8.63], [3.99, 7.14, 9.43], [0.97, 3.59, 9.6], [1.78, 0.89, 10.3], [3.35, 4.52, 10.41], [2.49, 2.58, 10.6], [2.51, 6.35, 10.72], [5.03, 0.45, 10.99], [5.05, 4.13, 11.1], [4.19, 2.24, 11.32], [0.7, 5.84, 11.4], [1.53, 3.18, 12.11], [3.52, 7.0, 12.31], [4.37, 4.36, 13.03], [0.85, 0.5, 13.06], [0.0, 6.08, 13.34], [0.0, 2.29, 13.41], [2.53, 3.91, 13.73], [2.53, 0.12, 13.8], [1.68, 5.7, 14.08], [3.23, 1.84, 14.11], [4.09, 6.65, 14.83], [0.98, 3.0, 15.03], [1.83, 0.36, 15.74], [3.39, 3.95, 15.78], [2.53, 2.08, 16.05], [2.53, 5.74, 16.13], [0.0, 7.36, 16.44], [0.0, 3.57, 16.52], [4.22, 1.7, 16.8], [0.7, 5.29, 16.83], [1.55, 2.65, 17.55], [3.52, 6.45, 17.74], [4.37, 3.81, 18.46], [0.85, 7.4, 18.49], [0.0, 5.53, 18.77], [0.0, 1.74, 18.84], [2.53, 3.36, 19.16], [2.53, 7.02, 19.23], [1.68, 5.15, 19.51], [3.23, 1.29, 19.55], [4.07, 6.1, 20.24], [1.01, 2.42, 20.47], [1.84, 7.27, 21.2], [3.4, 3.42, 21.23], [2.53, 1.52, 21.51], [2.63, 5.25, 21.7], [5.06, 6.81, 21.79], [0.0, 3.05, 21.93], [4.25, 1.16, 22.19], [0.75, 4.76, 22.16], [1.62, 2.06, 23.04], [3.71, 6.03, 23.2], [4.5, 3.25, 23.86], [1.04, 6.92, 24.17], [0.15, 5.02, 24.07], [5.03, 1.1, 24.09], [2.68, 2.81, 24.62], [2.6, 6.36, 25.03], [1.86, 4.58, 24.67], [3.44, 0.94, 25.28], [4.28, 5.43, 25.57], [2.57, 5.54, 43.45], [4.78, 2.63, 43.45], [0.16, 5.44, 43.23], [1.4, 7.15, 43.0], [1.27, 3.74, 42.98], [2.19, 1.65, 42.92], [4.64, 0.14, 42.17], [3.88, 5.55, 41.72], [3.91, 2.0, 41.73], [2.65, 3.83, 41.41], [2.15, 6.77, 41.26], [0.12, 3.76, 41.26], [2.63, 1.67, 39.93], [4.64, 6.15, 39.89], [0.11, 1.54, 39.75], [1.39, 3.4, 39.6], [1.33, 7.3, 39.46], [2.09, 5.26, 39.04], [4.61, 3.73, 38.56], [3.89, 1.72, 38.09], [3.91, 5.56, 37.97], [2.64, 7.45, 37.84], [2.1, 2.84, 37.73], [0.09, 7.3, 37.7], [2.63, 5.25, 36.32], [4.64, 2.27, 36.29], [0.11, 5.11, 36.17], [1.37, 6.99, 36.05], [1.35, 3.39, 35.93], [2.08, 1.38, 35.46], [4.61, 7.3, 34.98], [3.89, 5.29, 34.51], [3.91, 1.68, 34.39], [2.64, 3.57, 34.26], [2.1, 6.41, 34.15], [0.09, 3.42, 34.12], [2.63, 1.38, 32.74], [4.64, 5.84, 32.7], [0.11, 1.23, 32.59], [1.37, 3.11, 32.46], [1.35, 6.96, 32.34], [2.08, 4.95, 31.88], [4.61, 3.42, 31.42], [3.87, 1.41, 30.95], [3.9, 5.25, 30.83], [2.65, 7.15, 30.69], [2.12, 2.54, 30.55], [0.11, 6.96, 30.52], [2.64, 5.0, 29.11], [4.7, 1.88, 29.18], [0.15, 4.77, 29.06], [1.36, 6.69, 28.84], [1.34, 3.05, 28.7], [2.11, 1.04, 28.28], [4.71, 6.99, 27.74], [3.93, 4.84, 27.44], [3.89, 1.4, 27.32], [2.68, 3.22, 27.16], [2.23, 6.18, 26.83], [0.06, 3.04, 27.0]], "largest_force_eV_per_A": 0.006}, "notes_on_the_results": {"warnings": ["ZnTiO₃'s bare levels, and so the dipole, are those of its partly filled plane, and may be far from a real surface's. So may the line-up, where the crystals hardly bond."]}, "run_times": ["structure search with the learned potential PET-MAD and D3 (130 atoms): 634 s on 16 vCPUs (AMD EPYC).", "r²SCAN+rVV10 potentials and edges of a bulk crystal in our DFT code, 2 runs (10 to 12 atoms): 10 s each on 16 vCPUs (AMD EPYC, Intel Xeon).", "HSE06 band edges of a bulk crystal in our DFT code, 2 runs (10 to 12 atoms): 10 to 11 s each on 16 vCPUs (AMD EPYC).", "r²SCAN+rVV10 relaxation of a slab in our DFT code, 5 runs (60 to 130 atoms): 55 to 546 s each on 16 vCPUs (Intel Xeon).", "r²SCAN+rVV10 single point of a slab in our DFT code, 5 runs (60 to 130 atoms): 43 to 342 s each on 16 vCPUs (AMD EPYC, Intel Xeon)."]}